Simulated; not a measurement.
{"series": "Adsorption of the compounds MMe3 on Si(111), with one Cl on each top Si atom", "what_changes": "the central atom M", "about": "These values are gathered from the members' own records, and the series may have further members that aren't given here. A pair of members is compared in the methods that have both. The methods disagree on it if two put it in opposite orders, each by more than any stated margin, and it's otherwise too close to tell if one is within that margin. Signs are counted likewise. A percentage is null where the mean size is within the margin. Agreement between methods doesn't show that they're right.", "quantities": [{"quantity": "adsorption energy, in eV", "methods_and_checks": ["Plane-wave PAW DFT, with one adsorbate in a periodic slab's cell. A learned potential proposed the poses, r²SCAN+rVV10 relaxed the best, and the other functionals took its lowest structure, which they relaxed again on metals and left as it was elsewhere, so another form may be lower in them. Each value is for the lowest structure found in which the adsorbate stays whole, counted from the clean slab and the free adsorbate, and is negative for binding. A member that reacted in every start, or in effect in its lowest structure, is missing. Reactions weren't searched for and no barrier was calculated, so a member with no remark on a lower product may be only metastable too. Members can also differ in their cell, as each one's coverage shows, and unlike surfaces in their slab's thickness and in how fully they're ended."], "members": [{"member": "AlMe3", "note": "0.9 per nm²; no bond to the surface; counted from the monomer, though its vapour can be largely dimers; the search also met a lower product of a reaction, at -1.47 eV in r²SCAN+rVV10; its class is unchecked against measurements", "r²SCAN+rVV10": -0.38, "rev-vdW-DF2": -0.34, "RPBE-D3": -0.34, "HSE06-D3": -0.41, "ωB97M-V": -0.42}, {"member": "GaMe3", "note": "0.9 per nm²; no bond to the surface; its class is unchecked against measurements", "r²SCAN+rVV10": -0.38, "rev-vdW-DF2": -0.34, "RPBE-D3": -0.37, "HSE06-D3": -0.42, "ωB97M-V": -0.42}, {"member": "InMe3", "note": "0.9 per nm²; no bond to the surface; the search also met a lower product of a reaction, at -1.54 eV in r²SCAN+rVV10; its class is unchecked against measurements", "r²SCAN+rVV10": -0.45, "rev-vdW-DF2": -0.38, "RPBE-D3": -0.41, "HSE06-D3": -0.49, "ωB97M-V": -0.48}], "agreement": {"margin": 0.05, "all methods": {"on_each_member's_sign": {"agree": 3, "disagree": 0}, "on_each_pair's_order": {"agree": 0, "disagree": 0, "too_close_to_tell": 3}}, "rev-vdW-DF2 against r²SCAN+rVV10": {"on_each_member's_sign": {"agree": 3, "disagree": 0}, "on_each_pair's_order": {"agree": 0, "disagree": 0, "too_close_to_tell": 3}, "mean_difference": 0.05, "mean_absolute_difference_as_percent_of_the_mean_size": 12.4, "mean_absolute_difference_in_changes_between_members_as_percent_of_their_mean_size": null}, "RPBE-D3 against r²SCAN+rVV10": {"on_each_member's_sign": {"agree": 3, "disagree": 0}, "on_each_pair's_order": {"agree": 1, "disagree": 0, "too_close_to_tell": 2}, "mean_difference": 0.03, "mean_absolute_difference_as_percent_of_the_mean_size": 7.4, "mean_absolute_difference_in_changes_between_members_as_percent_of_their_mean_size": null}, "HSE06-D3 against r²SCAN+rVV10": {"on_each_member's_sign": {"agree": 3, "disagree": 0}, "on_each_pair's_order": {"agree": 2, "disagree": 0, "too_close_to_tell": 1}, "mean_difference": -0.0367, "mean_absolute_difference_as_percent_of_the_mean_size": 9.1, "mean_absolute_difference_in_changes_between_members_as_percent_of_their_mean_size": null}, "ωB97M-V against r²SCAN+rVV10": {"on_each_member's_sign": {"agree": 3, "disagree": 0}, "on_each_pair's_order": {"agree": 2, "disagree": 0, "too_close_to_tell": 1}, "mean_difference": -0.0367, "mean_absolute_difference_as_percent_of_the_mean_size": 9.1, "mean_absolute_difference_in_changes_between_members_as_percent_of_their_mean_size": null}}}]}